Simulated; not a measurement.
{"material": "amorphous Si₇₈Al₂₂ oxide", "family": "silicate, aluminate and oxynitride glasses", "design": {"Al": 22, "Mg": 0, "Sr": 0, "La": 0, "Y": 0, "Sc": 0, "Ta": 0, "Ti": 0, "nitrogen": 0}, "nominal_atomic_percent": {"Si": 26.99, "Al": 7.61, "O": 65.4}, "method": "One small cell of this glass, which a learned potential quenched from the melt. r²SCAN in the DFT code relaxed the atoms without spin, in a cell whose volume the potential had set, and HSE06 was run on the result. A gap lies between a cell's highest filled and lowest empty levels at Γ, so tail and defect states count. The formation energy is from the elements' crystals and O₂ and N₂ molecules, with no correction. The quench is many orders of magnitude faster than any real melt's, and the glass has no hydrogen or pores, so a deposited film may be denser or lighter. This composition may crystallise or unmix when it is really melted.", "check_against_measurements": "None of these values has been checked against measurements.", "atoms_in_the_cell": {"Al": 6, "O": 51, "Si": 21}, "shows_crystalline_order": false, "formation_energy_ev_per_atom": -2.936, "r2scan_gap_ev": 5.168, "hse06_gap_ev": 6.27, "relaxation": {"converged": true, "steps": 6, "energy_change_ev": -0.073, "largest_force_left_ev_per_angstrom": 0.023}, "structure_from_the_learned_potential": {"cubic_cell_side_angstrom": 10.477, "positions_angstrom": {"Al": [[4.152, 3.206, 9.618], [9.296, 5.221, 2.715], [0.175, 6.901, 4.216], [8.804, 8.655, 3.775], [1.287, 9.947, 3.6], [2.388, 6.156, 6.202]], "O": [[0.438, 0.279, 8.656], [9.025, 6.861, 3.455], [8.535, 0.061, 9.807], [0.616, 6.794, 5.918], [2.189, 9.299, 2.047], [1.562, 7.468, 0.394], [7.545, 3.468, 0.048], [10.471, 9.332, 6.596], [7.432, 8.203, 9.294], [7.441, 5.617, 8.943], [7.903, 8.992, 5.208], [4.307, 8.372, 8.681], [2.538, 3.051, 9.092], [0.556, 0.166, 0.615], [3.15, 7.639, 6.422], [2.797, 3.866, 2.603], [4.173, 8.216, 0.772], [5.573, 8.58, 6.32], [0.651, 5.482, 3.269], [8.835, 1.873, 1.697], [9.926, 2.336, 10.001], [9.565, 6.873, 10.042], [3.927, 1.897, 5.665], [2.678, 10.24, 4.553], [3.172, 10.323, 10.228], [9.662, 4.418, 1.244], [3.598, 10.188, 7.049], [8.042, 4.298, 3.426], [0.218, 0.792, 3.357], [8.936, 3.723, 5.721], [8.015, 3.226, 8.02], [5.545, 3.752, 8.832], [6.351, 3.036, 5.095], [4.769, 2.029, 3.235], [6.019, 0.422, 5.147], [0.208, 8.603, 3.91], [0.214, 3.622, 7.686], [8.344, 1.707, 4.162], [1.491, 1.114, 6.403], [7.15, 10.208, 7.543], [8.53, 9.942, 2.68], [2.758, 5.414, 4.723], [2.426, 5.014, 7.433], [2.593, 1.383, 1.844], [9.46, 1.404, 6.857], [0.975, 7.574, 8.376], [5.84, 10.082, 9.937], [9.03, 7.198, 7.479], [2.876, 6.601, 2.437], [4.417, 2.916, 0.78], [1.075, 5.185, 9.631]], "Si": [[7.898, 3.201, 4.571], [2.937, 0.617, 5.881], [9.134, 0.938, 2.973], [0.684, 6.729, 9.752], [9.319, 3.007, 7.116], [2.126, 0.144, 0.951], [4.422, 9.272, 10.004], [2.328, 5.258, 3.22], [4.151, 8.659, 7.083], [8.342, 6.936, 8.953], [6.721, 9.699, 6.022], [1.554, 4.154, 8.442], [7.103, 4.024, 9.065], [10.03, 0.717, 9.92], [0.009, 7.801, 7.104], [9.002, 3.085, 0.662], [2.743, 7.817, 1.412], [0.225, 0.411, 7.082], [5.295, 1.837, 4.776], [3.684, 2.563, 2.147], [7.248, 9.802, 9.123]]}}, "structure_relaxed_by_dft": {"cubic_cell_side_angstrom": 10.477, "positions_angstrom": {"Al": [[4.165, 3.215, 9.626], [9.286, 5.197, 2.71], [0.151, 6.895, 4.217], [8.776, 8.649, 3.75], [1.281, 9.951, 3.629], [2.405, 6.156, 6.207]], "O": [[0.44, 0.266, 8.673], [9.002, 6.841, 3.457], [8.533, 0.041, 9.814], [0.614, 6.794, 5.913], [2.179, 9.321, 2.046], [1.553, 7.471, 0.388], [7.532, 3.482, 0.048], [0.05, 9.345, 6.578], [7.402, 8.189, 9.317], [7.468, 5.612, 8.923], [7.915, 9.004, 5.204], [4.279, 8.37, 8.68], [2.551, 3.056, 9.101], [0.549, 0.2, 0.624], [3.155, 7.653, 6.399], [2.826, 3.898, 2.576], [4.165, 8.208, 0.767], [5.592, 8.558, 6.339], [0.641, 5.474, 3.272], [8.841, 1.87, 1.699], [9.891, 2.336, 9.986], [9.57, 6.879, 10.018], [3.931, 1.916, 5.682], [2.674, 10.255, 4.569], [3.177, 10.334, 10.247], [9.657, 4.425, 1.226], [3.63, 10.19, 7.039], [8.051, 4.24, 3.397], [0.194, 0.775, 3.383], [8.953, 3.7, 5.702], [8.011, 3.212, 8.012], [5.538, 3.778, 8.813], [6.358, 3.028, 5.097], [4.754, 2.033, 3.256], [6.001, 0.411, 5.167], [0.2, 8.59, 3.899], [0.22, 3.616, 7.689], [8.328, 1.665, 4.169], [1.517, 1.139, 6.44], [7.164, 10.193, 7.551], [8.513, 9.923, 2.644], [2.765, 5.41, 4.722], [2.444, 5.016, 7.44], [2.586, 1.406, 1.852], [9.468, 1.393, 6.856], [0.994, 7.554, 8.359], [5.827, 10.086, 9.929], [9.031, 7.264, 7.484], [2.841, 6.634, 2.46], [4.445, 2.902, 0.783], [1.089, 5.182, 9.63]], "Si": [[7.9, 3.173, 4.567], [2.954, 0.634, 5.896], [9.113, 0.912, 2.967], [0.686, 6.726, 9.733], [9.322, 2.997, 7.108], [2.121, 0.172, 0.956], [4.415, 9.267, 10.001], [2.323, 5.266, 3.226], [4.159, 8.657, 7.077], [8.342, 6.949, 8.94], [6.72, 9.69, 6.029], [1.563, 4.154, 8.438], [7.106, 4.027, 9.06], [10.013, 0.72, 9.923], [0.024, 7.815, 7.097], [8.981, 3.086, 0.661], [2.728, 7.836, 1.415], [0.245, 0.415, 7.093], [5.297, 1.837, 4.795], [3.698, 2.571, 2.152], [7.245, 9.79, 9.126]]}}, "run_times": ["a learned potential's quench at 7 K/ps in LAMMPS, 4 melts to a run, 4 runs (399 to 401 atoms): 3,013 to 4,747 s each on 4 vCPUs (AMD EPYC).", "a learned potential's quench of 6 small cells in LAMMPS (81 atoms): 221 s on 4 vCPUs (AMD EPYC).", "r²SCAN relaxation, 6 runs (78 to 81 atoms): 23 to 43 s each on 16 vCPUs (AMD EPYC).", "r²SCAN single point, 6 runs (78 to 81 atoms): 6 to 9 s each on 16 vCPUs (AMD EPYC).", "HSE06 single point, 6 runs (78 to 81 atoms): 12 to 26 s each on 16 vCPUs (AMD EPYC)."]}